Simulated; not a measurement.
{"subject": "Segregation of In to the Σ5 (210)[001] symmetric tilt boundary of Mo (bcc)", "series": ["Guests at the Σ5 (210)[001] symmetric tilt boundary of Mo (bcc), in which the guest changes", "In at the grain boundaries of Mo (bcc), in which the boundary changes", "In at the Σ5 (210)[001] symmetric tilt boundary of bcc metals, in which the host changes"], "method": "Plane-wave PAW r²SCAN, at a cutoff of 450 eV, with no spin–orbit coupling, zero-point energy or entropy. The periodic cell has 146 sites and one guest for every 0.89 nm² of the boundary, 7.0 Å from its images. Its size is fixed, and its second boundary, whose atoms are held, is 13.1 Å away. The learned potential PET-MAD proposed forms at the boundary from 38 starts. r²SCAN relaxed 7 of those forms, mostly the likeliest to be lowest. The perfect crystal, in a cell of 128 sites, was searched likewise. The starts had the guest both on sites and in holes, and an atom that it replaces goes to the perfect crystal. A guest beside a vacancy wasn't tried, and a large one may lie lower there. Relaxations ran to 0.015 eV/Å, looser than the program's default, on 4 k-points with a Gaussian smearing of 0.25 eV. Each energy is a single point on 24 k-points, at a smearing of 0.15 eV, with a search for lower electronic states, extrapolated to no smearing. In those the program solves a few k-points and interpolates to the rest, which isn't its default, and the search's trials take a coarser mesh. The other cells' meshes are about as dense. The other methods are such single points on r²SCAN's lowest structures, scaled to their own volume of Mo: PBEsol (300 eV, lengths × 0.9932) and RPBE (300 eV, lengths × 1.008). Neighbours are an element's atoms up to 1.25 times as far as its nearest. A segregation energy is a form's energy less that of the guest's lowest form in the perfect crystal, so a negative one means that the boundary binds it. Whether the guest would dissolve or precipitate isn't tested.", "known_errors": "In our tests on 14 cases in metals, twice the area moved the lowest segregation energy by 0.04 eV on average (6% of the mean size, and at most 0.20 eV), and the change in the work of separation by 0.05 eV on average (5% of the mean size, and at most 0.39 eV). Harder searches on other potentials found a form over 0.05 eV lower, in the bulk or at the boundary, in none of 40 random cases, and on the faces in 1 of 40.", "lab_check": "This sort missed its lab check, of segregation energies in metals. Differences between guests' enthalpies in one metal were off by 0.43 eV, or 139% of their measured size. The median of three of our higher-energy boundaries stood for a polycrystal. Ours is the lowest site's energy at 0 K, while a measurement is made hot, and averages over many sites.", "clean_boundary": {"method": "r²SCAN", "crystal": "bcc", "sigma": 5, "disorientation_deg": 36.87, "energy_J_m2": 2.16, "excess_volume_A": 0.24, "work_of_separation_J_m2": 4.6, "roomiest_hole_radius_A": 2.07, "roomiest_hole_radius_in_the_bulk_A": 1.76, "repeat_in_coincidence_cells": 4, "found_by": "A search of 8,089 trials on interatomic potentials, ranked by the learned PET-MAD, varied the grains' slide, the boundary's number of atoms and its repeat, at the crystal's composition. r²SCAN relaxed the lowest candidates, and this is the lowest of those that ended soundly, or the simplest that ties with it. Another form lies within 3% of its energy."}, "in_the_perfect_crystal": [{"form": "in place of Mo", "r²SCAN": {"site_without_the_guest": {"neighbours": "14 Mo at a mean 2.91 Å", "Voronoi_volume_A3": 15.6}, "guest_to_neighbours_A": {"Mo": [2.8, 2.8, 2.81, 2.81, 2.81, 2.81, 2.81, 2.81, 3.13, 3.13, 3.13, 3.13, 3.13, 3.13]}, "guest_Voronoi_volume_A3": 16.5, "largest_move_of_the_host_A": 0.08, "guest_Bader_charge_e": -0.07}}], "at_the_boundary": [{"form": "in place of Mo, 1.4 Å from the plane (the roomiest site)", "such_places_per_nm2": 2.25, "r²SCAN": {"site_without_the_guest": {"neighbours": "15 Mo at a mean 3.06 Å", "Voronoi_volume_A3": 18.1}, "guest_to_neighbours_A": {"Mo": [2.88, 2.89, 2.92, 2.94, 3.0, 3.06, 3.11, 3.11, 3.13, 3.13, 3.13, 3.16, 3.18, 3.5, 3.52]}, "guest_Voronoi_volume_A3": 19.3, "largest_move_of_the_host_A": 0.17, "guest_Bader_charge_e": -0.05, "segregation_energy_eV": -1.12}}, {"form": "in place of Mo, 1.4 Å from the plane", "such_places_per_nm2": 2.25, "r²SCAN": {"site_without_the_guest": {"neighbours": "14 Mo at a mean 3.03 Å", "Voronoi_volume_A3": 17.8}, "guest_off_that_site_A": 0.32, "guest_to_neighbours_A": {"Mo": [2.88, 2.89, 2.93, 2.93, 3.02, 3.04, 3.11, 3.11, 3.12, 3.13, 3.13, 3.16, 3.17, 3.5, 3.52]}, "guest_Voronoi_volume_A3": 19.3, "largest_move_of_the_host_A": 0.55, "guest_Bader_charge_e": -0.05, "segregation_energy_eV": -1.08}}, {"form": "in place of Mo, 1.5 Å from the plane", "such_places_per_nm2": 2.25, "r²SCAN": {"site_without_the_guest": {"neighbours": "14 Mo at a mean 3.02 Å", "Voronoi_volume_A3": 17.6}, "guest_off_that_site_A": 0.36, "guest_to_neighbours_A": {"Mo": [2.88, 2.88, 2.91, 2.94, 2.99, 3.07, 3.1, 3.1, 3.13, 3.13, 3.14, 3.15, 3.18, 3.5, 3.53]}, "guest_Voronoi_volume_A3": 19.3, "largest_move_of_the_host_A": 0.84, "guest_Bader_charge_e": -0.05, "segregation_energy_eV": -1.04}}, {"form": "in place of Mo, 1.5 Å from the plane", "such_places_per_nm2": 2.25, "r²SCAN": {"site_without_the_guest": {"neighbours": "14 Mo at a mean 3.01 Å", "Voronoi_volume_A3": 17.5}, "guest_off_that_site_A": 0.39, "guest_to_neighbours_A": {"Mo": [2.88, 2.88, 2.93, 2.93, 3.01, 3.04, 3.11, 3.12, 3.12, 3.13, 3.14, 3.17, 3.17, 3.5, 3.54]}, "guest_Voronoi_volume_A3": 19.3, "largest_move_of_the_host_A": 1.26, "guest_Bader_charge_e": -0.05, "segregation_energy_eV": -1.03}}, {"form": "in place of Mo, on the plane", "such_places_per_nm2": 2.25, "r²SCAN": {"site_without_the_guest": {"neighbours": "9 Mo at a mean 2.75 Å", "Voronoi_volume_A3": 16.4}, "guest_off_that_site_A": 0.32, "guest_to_neighbours_A": {"Mo": [2.65, 2.69, 2.71, 2.72, 2.8, 2.83, 2.86, 2.91, 3.04]}, "guest_Voronoi_volume_A3": 17.4, "largest_move_of_the_host_A": 0.46, "guest_Bader_charge_e": -0.15, "segregation_energy_eV": -0.26}}, {"form": "in place of Mo, 0.3 Å from the plane", "such_places_per_nm2": 2.25, "r²SCAN": {"site_without_the_guest": {"neighbours": "9 Mo at a mean 2.73 Å", "Voronoi_volume_A3": 15.8}, "guest_to_neighbours_A": {"Mo": [2.65, 2.69, 2.71, 2.71, 2.79, 2.83, 2.86, 2.92, 3.03]}, "guest_Voronoi_volume_A3": 17.4, "largest_move_of_the_host_A": 0.17, "guest_Bader_charge_e": -0.15, "segregation_energy_eV": -0.24}}, {"form": "in place of Mo, 2.5 Å from the plane (the tightest site)", "such_places_per_nm2": 2.25, "r²SCAN": {"site_without_the_guest": {"neighbours": "13 Mo at a mean 2.85 Å", "Voronoi_volume_A3": 15.2}, "guest_to_neighbours_A": {"Mo": [2.7, 2.72, 2.72, 2.72, 2.82, 2.82, 2.87, 2.87, 2.96, 3.08, 3.09, 3.14, 3.21]}, "guest_Voronoi_volume_A3": 16.3, "largest_move_of_the_host_A": 0.15, "guest_Bader_charge_e": -0.15, "segregation_energy_eV": -0.12}}], "lowest_form": {"segregation_energy_eV": {"r²SCAN": -1.12, "PBEsol": -1.02, "RPBE": -1.07}, "agreement": "The methods agree on the sign. In r²SCAN, PBEsol and RPBE the boundary binds the guest. They span 0.10 eV, or 9% of the largest."}, "cohesion": {"method": "The cell is parted at the weakest cut that was found for the clean boundary (others may be as weak) by 13 Å of vacuum, with a dipole correction, and relaxed. The change in the work of separation is the guest's energy on the faces less that in its lowest form at the boundary (Rice and Wang's measure), so a positive one strengthens it and a negative one embrittles it. This is ideal brittle parting, with no plasticity, and it matters only as far as the guest gathers there. r²SCAN relaxed 5 of the potential's forms on the faces. Some places that would also draw an added Mo atom out of the perfect crystal aren't counted for an added guest.", "lab_check": "This sort passed its lab check, of the sign of a guest's effect on cohesion in metals. Most of those measurements are loose, and the size of the change is unchecked.", "with_the_guest_in_its_lowest_form_on_or_just_under_either_face": {"form": "in place of Mo, 0.4 Å beyond the outermost plane of a face", "r²SCAN": {"site_without_the_guest": {"neighbours": "7 Mo at a mean 2.77 Å"}, "guest_off_that_site_A": 0.55, "guest_to_neighbours_A": {"Mo": [2.92, 2.92, 2.95, 2.95, 3.14, 3.14, 3.16, 3.43]}, "largest_move_of_the_host_A": 0.07, "guest_Bader_charge_e": -0.08, "change_in_work_function_eV": 0.07, "segregation_energy_eV": -2.86}, "change_in_work_of_separation_eV_per_guest": {"r²SCAN": -1.74, "PBEsol": -1.85, "RPBE": -1.77}, "at_this_coverage": {"r²SCAN": {"J_m2": -0.31, "percent_of_the_clean_work": -6.8}}, "agreement": "The methods agree on the sign. In r²SCAN, PBEsol and RPBE it lowers the work of separation of the boundary. They span 0.11 eV, or 6% of the largest."}, "with_the_guest_left_where_that_cut_finds_it": {"form": "in place of Mo, 0.7 Å beneath the outermost plane of a face, though open to the vacuum", "r²SCAN": {"site_without_the_guest": {"neighbours": "10 Mo at a mean 2.86 Å"}, "guest_off_that_site_A": 0.61, "guest_to_neighbours_A": {"Mo": [2.87, 2.87, 2.89, 2.89, 3.12, 3.13, 3.18, 3.18, 3.5, 3.54]}, "largest_move_of_the_host_A": 0.13, "guest_Bader_charge_e": -0.1, "change_in_work_function_eV": -0.05, "segregation_energy_eV": -2.18}, "change_in_work_of_separation_eV_per_guest": {"r²SCAN": -1.06, "PBEsol": -1.13, "RPBE": -1.11}, "at_this_coverage": {"r²SCAN": {"J_m2": -0.19, "percent_of_the_clean_work": -4.2}}, "agreement": "The methods agree on the sign. In r²SCAN, PBEsol and RPBE it lowers the work of this parting, which isn't the easiest. They span 0.07 eV, or 6% of the largest."}}, "structure": {"about": "The lowest form at the boundary, relaxed in r²SCAN, in Å, from the guest outwards. The boundary is normal to z.", "cell": [[12.603, 0.0, 0.0], [0.0, 7.045, 0.0], [0.0, 0.0, 26.192]], "atoms": "In 0.00 0.00 0.00; Mo 1.65 2.37 0.10; Mo -1.63 2.38 0.11; Mo -1.67 -2.05 -1.24; Mo 1.70 -2.04 -1.27; Mo 1.28 -2.38 1.31; Mo -1.37 -2.37 1.37; Mo -1.58 0.79 -2.56; Mo -3.09 0.07 -0.34; Mo 3.11 0.07 -0.36; Mo 1.60 0.79 -2.57; Mo -0.01 2.25 2.18; Mo 1.62 0.10 2.71; Mo -1.64 0.11 2.72; Mo 0.01 2.92 -1.92; Mo 0.01 -1.28 -3.28; Mo -0.01 -1.95 3.61; Mo 3.12 2.27 2.17; Mo -3.13 2.27 2.17; Mo 3.76 -2.35 1.05; Mo -3.84 -2.31 1.08; Mo -3.17 2.92 -1.95; Mo 3.19 2.92 -1.96; Mo -3.14 -1.29 -3.33; Mo 3.16 -1.30 -3.34; Mo 0.01 1.52 -4.71; Mo -0.02 0.81 4.89; Mo 3.10 -1.99 3.53; Mo -3.14 -1.99 3.56; Mo 4.75 2.23 0.07; Mo -4.75 2.25 0.07; Mo -4.74 -1.99 -1.35; Mo 4.75 -1.98 -1.36; Mo 1.54 2.94 4.20; Mo -1.57 2.94 4.21; Mo 4.76 0.02 2.53; Mo -4.78 0.03 2.54; Mo -4.72 0.79 -2.61; Mo 4.74 0.79 -2.62; Mo -1.56 -3.43 -4.01; Mo 1.59 -3.43 -4.03; Mo -1.56 -0.60 -5.41; Mo 1.59 -0.60 -5.42; Mo 3.13 0.80 4.84; Mo -3.16 0.80 4.85; Mo -3.14 1.51 -4.71; Mo 3.16 1.51 -4.73; Mo 1.56 -1.29 5.59; Mo -1.59 -1.29 5.60; Mo -6.29 0.11 -0.40; Mo 0.02 -2.70 -6.11; Mo 6.27 -2.38 0.80; Mo 4.70 2.93 4.16; Mo -4.73 2.93 4.16; Mo 6.30 2.30 2.13; Mo -4.71 -3.43 -4.07; Mo 4.74 -3.43 -4.08; Mo -0.02 -3.42 6.33; Mo -6.30 2.92 -1.98; Mo -4.71 -0.60 -5.45; Mo -6.29 -1.29 -3.36; Mo 4.74 -0.60 -5.47; Mo 1.56 1.52 6.98; Mo -1.56 2.24 -6.79; Mo -1.59 1.52 6.99; Mo 1.59 2.23 -6.81; Mo 4.72 -1.28 5.53; Mo -3.13 -2.71 -6.14; Mo -4.75 -1.28 5.54; Mo 6.29 -2.02 3.38; Mo 3.16 -2.71 -6.16; Mo 0.02 0.09 -7.52; Mo -0.02 -0.59 7.72; Mo 3.14 -3.42 6.28; Mo -3.17 -3.42 6.29; Mo 6.29 0.78 4.78; Mo -6.29 1.50 -4.76; Mo -3.14 0.10 -7.53; Mo 3.17 0.09 -7.55; Mo 3.14 -0.59 7.66; Mo -3.17 -0.59 7.68; Mo 4.71 1.52 6.94; Mo -4.74 1.52 6.95; Mo -4.71 2.23 -6.85; Mo -1.56 -1.99 -8.24; Mo 1.59 -1.99 -8.26; Mo 4.74 2.23 -6.88; Mo 1.56 -2.70 8.40; Mo -1.59 -2.70 8.41; Mo -6.29 -2.71 -6.17; Mo 0.01 2.93 -8.89; Mo -0.02 2.24 9.11; Mo 6.29 -3.42 6.23; Mo -1.56 0.79 -9.49; Mo 1.57 0.79 -9.53; Mo -4.71 -1.98 -8.28; Mo 4.75 -1.98 -8.32; Mo 3.13 2.24 9.05; Mo -6.29 0.09 -7.58; Mo -3.17 2.24 9.08; Mo -3.11 2.93 -8.91; Mo 6.29 -0.59 7.63; Mo 3.15 2.93 -8.94; Mo 1.55 0.10 9.80; Mo -1.59 0.10 9.82; Mo 4.71 -2.70 8.36; Mo -4.74 -2.69 8.37; Mo 0.04 -1.30 -10.47; Mo -4.66 0.81 -9.61; Mo -0.02 -1.97 10.56; Mo 4.73 0.82 -9.70; Mo 4.71 0.10 9.75; Mo -4.74 0.10 9.77; Mo -3.16 -1.27 -10.50; Mo 3.20 -1.24 -10.54; Mo 3.13 -1.98 10.50; Mo -3.17 -1.98 10.52; Mo 6.29 2.24 9.02; Mo -6.28 2.93 -8.95; Mo -1.55 -3.42 -10.93; Mo 1.56 -3.46 -10.94; Mo 1.57 2.93 11.18; Mo -1.60 2.93 11.19; Mo -0.12 1.17 -11.69; Mo -0.01 0.82 11.94; Mo -2.69 1.17 -11.85; Mo 3.15 0.80 11.77; Mo 2.36 1.08 -11.98; Mo -3.22 0.81 11.85; Mo 6.30 -1.21 -10.57; Mo 6.29 -1.99 10.47; Mo -4.68 -3.46 -10.94; Mo 4.72 2.93 11.13; Mo 4.72 -3.49 -10.96; Mo -4.76 2.94 11.15; Mo 1.52 -1.24 12.78; Mo -1.57 -1.21 12.81; Mo -5.19 1.17 -12.11; Mo 4.85 1.17 -12.27; Mo 6.28 0.79 11.73; Mo 0.00 -3.49 -12.99; Mo 4.69 -1.30 12.71; Mo -4.71 -1.27 12.74; Mo -3.19 -3.46 -13.01; Mo 3.17 -3.46 -13.02; Mo 6.28 -3.42 -13.02"}, "run_times": ["relaxations with the learned potential PET-MAD, which propose the guest's sites, 3 runs (128 to 146 atoms): 96 to 173 s each on 16 vCPUs (AMD EPYC).", "r²SCAN relaxation, 17 runs (128 to 146 atoms): 177 to 1,764 s each on 8 vCPUs (AMD EPYC, Intel Xeon).", "r²SCAN single point, with a search for lower electronic states, in the DFT code, 7 runs (128 to 146 atoms): 340 to 3,267 s each on 16 vCPUs (AMD EPYC, Intel Xeon).", "r²SCAN single point, with a search for lower electronic states, in the DFT code, 2 runs (128 to 146 atoms): 39 to 43 s each on one H200.", "PBEsol stresses of the perfect crystal, for its lattice, in the DFT code (1 atoms): 5 s on 16 vCPUs (AMD EPYC).", "PBEsol single point, with a search for lower electronic states, in the DFT code, 2 runs (128 atoms): 144 to 179 s each on 16 vCPUs (AMD EPYC).", "RPBE stresses of the perfect crystal, for its lattice, in the DFT code (1 atoms): 4 s on 16 vCPUs (AMD EPYC).", "RPBE single point, with a search for lower electronic states, in the DFT code, 2 runs (128 atoms): 100 to 115 s each on 16 vCPUs (AMD EPYC).", "r²SCAN single point, with a search for lower electronic states, in the DFT code, 5 runs (146 atoms): 45 to 83 s each on one H100.", "PBEsol single point, with a search for lower electronic states, in the DFT code, 3 runs (146 atoms): 21 to 38 s each on one H100.", "PBEsol single point, with a search for lower electronic states, in the DFT code, 2 runs (146 atoms): 21 to 32 s each on one H200.", "RPBE single point, with a search for lower electronic states, in the DFT code, 3 runs (146 atoms): 23 to 36 s each on one H100.", "RPBE single point, with a search for lower electronic states, in the DFT code, 2 runs (146 atoms): 25 to 26 s each on one H200.", "r²SCAN relaxation (146 atoms): 13 s on one H200.", "r²SCAN relaxation, 6 runs (146 to 147 atoms): 15 to 26 s each on one H100."]}